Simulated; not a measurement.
{"material": "I4/mcm CoSn₂(110) on F-43m BAs(110)", "family": "metals on semiconductors and insulators", "design": {"substrate": "BAs", "film": "CoSn2", "fit": 1}, "method": "One abrupt interface between two stoichiometric slabs in vacuum, at 0 K, with the film strained to the substrate. Indices are on the axes of each space group's standard setting. Each crystal was relaxed beforehand in r²SCAN+rVV10 in VASP. The learned potential PET-MAD ranked its faces and endings, and with D3 chose the arrangement, and but for magnetic metals and some other magnets set the film's thinning and inner displacements and each slab's far face, which DFT holds as they are. r²SCAN+rVV10 in our DFT code (PAW, 480 eV, dipole correction) relaxed up to 6 Å on each side of the interface, and the same atoms of each slab alone, for up to three pairs of endings. The values are those of the pair with the highest work of separation less the cost of its two cuts, which is the potential's less what the bare slabs gain in DFT. Band edges are those of the unstrained bulk crystals in HSE06, plus any spin–orbit shift from r²SCAN in VASP, lined up by the atoms' potentials in each slab's middle, and followed to the interface along any field there.", "check_against_measurements": {"summary": "The barriers were compared with published measurements on 249 pairs, whatever face was measured and with a pair's two barriers related by its measured gap, and were 0.45 eV off for electrons and 0.53 for holes (root mean square), with the largest misses on wide gaps. Their differences between two substrates under one metal beat predicting none, though for electrons only narrowly without the gaps of over 5 eV, but those between two metals on one substrate didn't: they were 0.44 eV off against 0.38, though 70% of those measured at 0.2 eV or more had the right sign. The works were compared with those of 62 pairs, mostly from liquid drops on ceramics or glass and then raised by 28% (the median by which the solid metals' calculated surface energies exceed their liquids' measured surface tensions), and were 0.76 J/m² too high on average, most of all on nitrides, SiC and diamond, and their differences were worse than predicting none (1.04 against 0.54 J/m²). The dipole is unchecked. Where two metals' barriers were calculated to differ by 0.65 eV or more, the measured difference was typically a third of that, so a ranking of metals is the calculation's, and may not hold in real contacts. The 25 electron barriers that were calculated at 0.6 eV or less, with 1.5 eV or more for holes, were 0.5 eV too low on average. About a fifth of the library was added after this comparison: most of its magnets, ordered alloys and semimetals, every crystal of over 24 atoms, and those with Pr, Nd or a noble gas. Eleven electron barriers with those metals, seven of them Cr's, were then 0.77 eV off, or 0.43 without Cr on BN, which was 2.2 eV too low. Three more were stopped unfinished.", "properties": {"electron barrier": {"bar": "missed, with an error in a change of substrate of 0.63 eV, against a bar of 0.40 and 1.31 for predicting no change", "least_change_taken_as_resolved": "0.65 eV"}, "hole barrier": {"bar": "missed, with an error in a change of substrate of 0.80 eV, against a bar of 0.40 and 1.71 for predicting no change", "least_change_taken_as_resolved": "0.8 eV"}}, "failed": {"a barrier's change between two metals on one substrate": "an error of 0.44 eV, against a bar of 0.40 and 0.38 for predicting no change", "work of separation": "an error in a change of 1.04 J/m², against a bar of 0.45 and 0.54 for predicting no change"}}, "known_limit": "Against measurements of liquid metals on crystals with a gap, this method's works of separation did worse than predicting no change. They are those of ideal, clean faces, and can be many times the measured ones, above all on diamond, SiC and nitrides. Our DFT code often warns that a k-mesh, which is shifted off Γ, lacks the crystal's symmetry. For 107 bulk crystals with that warning, the HSE06 gaps were within 0.1 eV of VASP's. Its effect on the slabs is untested.", "warnings": ["Nothing tests how far the two crystals would react in time, or whether this interface could be grown. Other faces, endings or oxygen contents can give very different values."], "caution": "Some of these results are doubtful; see the notes after them.", "substrate": {"formula": "BAs", "space_group": "F-43m", "lattice_lengths_A": [4.78, 4.78, 4.78], "face": "(110)", "cells_in_the_ending": 1, "outer_planes_before_relaxing": "BAs, BAs at 1.7 Å", "on_the_relaxed_bare_face": "each element's outermost atom lies at a depth of 0.0 Å for As and 0.5 Å for B", "hse06_gap_eV": 1.75, "r2scan_rvv10_gap_without_spin_orbit_coupling_eV": 1.34, "spin_orbit_coupling_included": true, "bare_ionisation_energy_eV": 5.45, "bare_electron_affinity_eV": 3.69}, "film": {"formula": "CoSn2", "space_group": "I4/mcm", "lattice_lengths_A": [6.29, 6.29, 5.416], "face": "(110)", "cells_in_the_ending": 1, "outer_planes_before_relaxing": "Sn, Co₂ at 0.7 Å, Sn at 1.5 Å, Sn₂ at 3.0 Å", "on_the_relaxed_bare_face": "each element's outermost atom lies at a depth of 0.0 Å for Sn and 0.9 Å for Co", "note": "The lattice lengths are the unstrained crystal's, and the bare levels the strained film's.", "bare_work_function_eV": 4.48}, "fit": "4 cells of CoSn₂(110) on 6 of BAs(110), with [1-13] along [001], in 97.0 Å² and 240 atoms; the film is strained by +4.1% and −3.4% in the plane and +0.0% along its normal", "values": {"electron_barrier_eV": 1.44, "hole_barrier_eV": 0.31, "work_of_separation_J_per_m2": 1.48, "shortest_distance_across_A": 2.14, "interface_dipole_eV": -0.66}, "standard_errors": {}, "definitions": {"electron_barrier_eV": "The substrate's conduction edge less the Fermi level.", "hole_barrier_eV": "The Fermi level less the substrate's valence edge.", "work_of_separation_J_per_m2": "The energy to part the interface into two relaxed slabs, with the film still strained.", "shortest_distance_across_A": "The shortest distance between an atom of the substrate and one of the film.", "interface_dipole_eV": "How far joining raises the film's levels against the substrate's, from where a common vacuum level puts them."}, "search": ["the learned potential PET-MAD, with D3's dispersion, relaxed 32 placings of 3 pairs of endings, and has a work of separation of 1.63 J/m² for this one", "BAs ends, before relaxing and in one cell of its face, in BAs, BAs at 1.7 Å", "CoSn₂ ends, before relaxing and in one cell of its face, in Sn, Co₂ at 0.7 Å, Sn at 1.5 Å, Sn₂ at 3.0 Å"], "other_endings": ["in the same DFT with CoSn₂ ending in Sn, Sn at 1.5 Å, Co₂ at 2.2 Å, Sn at 3.0 Å (the cut goes through a plane of Sn₂, and leaves it partly filled, with Sn), which ranks 0.18 J/m² behind: electron barrier 1.36 eV, hole barrier 0.39 eV, dipole −0.52 eV and work of separation 1.24 J/m², with a bare work function of 4.53 eV for CoSn₂ and Sn–B nearest across (its joined cell's furthest atom, of Sn, moved 1.75 Å; less sure, for states deep in a bare slab's gap, a rearranged joined cell, a rearranged bare slab and the start of a reaction or of mixing)", "in the same DFT with CoSn₂ ending in Sn₂, Sn at 1.5 Å, Co₂ at 2.2 Å, Sn at 3.0 Å, which ranks 0.31 J/m² behind: electron barrier 1.46 eV, hole barrier 0.30 eV, dipole −0.64 eV and work of separation 1.14 J/m², with a bare work function of 4.51 eV for CoSn₂ and Sn–B nearest across (its joined cell's furthest atom, of Sn, moved 1.00 Å; less sure, for states deep in a bare slab's gap)"], "bonding": "shortest distance across 2.14 Å (Co–B, the film's atom first); contacts within 1.17 times their covalent radii and 0.7 Å of both atoms' shortest: Co–B 3.1 per nm² at 2.14–2.18 Å, Sn–B 4.1 per nm² at 2.22–2.44 Å, Co–As 5.2 per nm² at 2.42–2.48 Å, Sn–As 3.1 per nm² at 2.72–3.02 Å", "structure": {"cell_A": [[0.0, 9.561, 0.0], [-10.141, 0.0, 0.0], [0.0, 0.0, 50.4]], "symbols": "B As B As B As B As B As B As B As B As B As B As B As B As B As B As B As B As B As B As B As B As B As B As B As B As B As B As B As B As B As B As B As B As B As B As B As B As B As B As B As B As B As B As B As B As B As B As B As B As B As B As B As B As B As B As B As B As B As B As B As B As B As B As B As B As B As B As B As B As B As B As B As B As B As B As B As B As B As B As B As B As B As B As B As B As Sn Sn Sn Co Co Sn Sn Sn Sn Co Co Sn Sn Sn Sn Co Co Sn Sn Sn Sn Co Co Sn Sn Sn Sn Co Co Sn Sn Sn Sn Co Co Sn Sn Sn Sn Co Co Sn Sn Sn Sn Co Co Sn Sn Sn Sn Co Co Sn Sn Sn Sn Co Co Sn Sn Sn Sn Co Co Sn Sn Sn Sn Co Co Sn", "substrate_atoms": 168, "positions_from_the_learned_potential_A": [[-5.07, 2.12, 7.96], [-6.76, 1.12, 7.43], [-6.76, 4.78, 9.26], [-5.07, 3.61, 9.27], [-5.07, 2.38, 10.97], [-6.76, 1.19, 10.96], [-6.76, 0.0, 12.65], [-5.07, 3.59, 12.65], [-5.07, 2.39, 14.34], [-6.76, 1.2, 14.34], [-6.76, 0.0, 16.03], [-5.07, 3.59, 16.03], [-5.07, 2.39, 17.72], [-6.76, 1.2, 17.72], [-6.76, 4.78, 19.41], [-5.07, 3.59, 19.41], [-5.07, 2.39, 21.1], [-6.76, 1.2, 21.1], [-6.76, 0.0, 22.79], [-5.07, 3.59, 22.79], [-5.07, 2.39, 24.48], [-6.76, 1.2, 24.48], [-6.76, 9.55, 26.12], [-5.07, 3.58, 26.19], [-5.1, 2.36, 27.88], [-6.77, 1.17, 27.78], [-6.76, 9.46, 29.33], [-5.18, 3.49, 29.64], [-5.07, 6.9, 7.96], [-6.76, 5.9, 7.43], [-6.76, 9.56, 9.26], [-5.07, 8.39, 9.27], [-5.07, 7.16, 10.97], [-6.76, 5.97, 10.96], [-6.76, 4.78, 12.65], [-5.07, 8.37, 12.65], [-5.07, 7.17, 14.34], [-6.76, 5.98, 14.34], [-6.76, 4.78, 16.03], [-5.07, 8.37, 16.03], [-5.07, 7.17, 17.72], [-6.76, 5.98, 17.72], [-6.76, 9.56, 19.41], [-5.07, 8.37, 19.41], [-5.07, 7.17, 21.1], [-6.76, 5.98, 21.1], [-6.76, 4.78, 22.79], [-5.07, 8.37, 22.79], [-5.07, 7.17, 24.48], [-6.76, 5.98, 24.48], [-6.76, 4.79, 26.2], [-5.07, 8.37, 26.15], [-5.05, 7.15, 27.81], [-6.75, 5.99, 27.92], [-6.8, 4.84, 29.68], [-5.01, 8.41, 29.44], [-1.69, 2.12, 7.96], [-3.38, 1.12, 7.43], [-3.38, 4.78, 9.26], [-1.69, 3.61, 9.27], [-1.69, 2.38, 10.97], [-3.38, 1.19, 10.96], [-3.38, 0.0, 12.65], [-1.69, 3.59, 12.65], [-1.69, 2.39, 14.34], [-3.38, 1.2, 14.34], [-3.38, 0.0, 16.03], [-1.69, 3.59, 16.03], [-1.69, 2.39, 17.72], [-3.38, 1.2, 17.72], [-3.38, 4.78, 19.41], [-1.69, 3.59, 19.41], [-1.69, 2.39, 21.1], [-3.38, 1.2, 21.1], [-3.38, 0.0, 22.79], [-1.69, 3.59, 22.79], [-1.69, 2.39, 24.48], [-3.38, 1.2, 24.48], [-3.38, 0.02, 26.17], [-1.68, 3.58, 26.18], [-1.67, 2.42, 27.91], [-3.36, 1.24, 27.87], [-3.28, 9.51, 29.43], [-1.67, 3.7, 29.63], [-1.69, 6.9, 7.96], [-3.38, 5.9, 7.43], [-3.38, 9.56, 9.26], [-1.69, 8.39, 9.27], [-1.69, 7.16, 10.97], [-3.38, 5.97, 10.96], [-3.38, 4.78, 12.65], [-1.69, 8.37, 12.65], [-1.69, 7.17, 14.34], [-3.38, 5.98, 14.34], [-3.38, 4.78, 16.03], [-1.69, 8.37, 16.03], [-1.69, 7.17, 17.72], [-3.38, 5.98, 17.72], [-3.38, 9.56, 19.41], [-1.69, 8.37, 19.41], [-1.69, 7.17, 21.1], [-3.38, 5.98, 21.1], [-3.38, 4.78, 22.79], [-1.69, 8.37, 22.79], [-1.69, 7.17, 24.48], [-3.38, 5.98, 24.48], [-3.38, 4.76, 26.15], [-1.7, 8.38, 26.16], [-1.7, 7.12, 27.78], [-3.39, 5.94, 27.82], [-3.47, 4.72, 29.46], [-1.65, 8.28, 29.46], [-8.45, 2.12, 7.96], [-0.0, 1.12, 7.43], [-0.0, 4.78, 9.26], [-8.45, 3.61, 9.27], [-8.45, 2.38, 10.97], [-10.14, 1.19, 10.96], [0.0, 0.0, 12.65], [-8.45, 3.59, 12.65], [-8.45, 2.39, 14.34], [0.0, 1.2, 14.34], [0.0, 0.0, 16.03], [-8.45, 3.59, 16.03], [-8.45, 2.39, 17.72], [0.0, 1.2, 17.72], [0.0, 4.78, 19.41], [-8.45, 3.59, 19.41], [-8.45, 2.39, 21.1], [0.0, 1.2, 21.1], [0.0, 0.0, 22.79], [-8.45, 3.59, 22.79], [-8.45, 2.39, 24.48], [0.0, 1.2, 24.48], [-0.01, 0.01, 26.21], [-8.45, 3.58, 26.15], [-8.45, 2.35, 27.8], [-0.01, 1.19, 27.95], [-10.11, 0.03, 29.71], [-8.45, 3.63, 29.37], [-8.45, 6.9, 7.96], [-0.0, 5.9, 7.43], [-0.0, 9.56, 9.26], [-8.45, 8.39, 9.27], [-8.45, 7.16, 10.97], [-10.14, 5.97, 10.96], [0.0, 4.78, 12.65], [-8.45, 8.37, 12.65], [-8.45, 7.17, 14.34], [0.0, 5.98, 14.34], [0.0, 4.78, 16.03], [-8.45, 8.37, 16.03], [-8.45, 7.17, 17.72], [0.0, 5.98, 17.72], [0.0, 9.56, 19.41], [-8.45, 8.37, 19.41], [-8.45, 7.17, 21.1], [0.0, 5.98, 21.1], [0.0, 4.78, 22.79], [-8.45, 8.37, 22.79], [-8.45, 7.17, 24.48], [0.0, 5.98, 24.48], [-10.13, 4.76, 26.11], [-8.45, 8.37, 26.18], [-8.45, 7.15, 27.85], [-10.14, 6.0, 27.72], [-10.12, 4.78, 29.28], [-8.46, 8.33, 29.59], [-8.45, 6.55, 42.97], [-0.89, 4.84, 42.97], [-5.94, 8.09, 41.56], [-8.47, 8.09, 40.68], [-7.21, 5.7, 40.66], [-9.75, 5.7, 40.04], [-4.69, 8.89, 38.53], [-7.19, 7.29, 38.53], [-9.74, 5.7, 37.06], [-7.21, 5.7, 36.34], [-8.48, 8.09, 36.3], [-5.94, 8.08, 35.55], [-8.46, 6.49, 34.11], [-0.8, 4.89, 34.11], [-5.93, 8.14, 32.55], [-8.47, 8.03, 31.98], [-7.01, 5.63, 31.7], [-9.69, 5.93, 31.16], [-3.38, 6.55, 42.97], [-5.96, 4.84, 42.97], [-0.87, 8.09, 41.56], [-3.4, 8.09, 40.68], [-2.14, 5.7, 40.66], [-4.68, 5.7, 40.04], [-9.76, 8.89, 38.53], [-2.12, 7.29, 38.53], [-4.67, 5.7, 37.06], [-2.14, 5.7, 36.34], [-3.41, 8.09, 36.3], [-0.87, 8.09, 35.54], [-3.43, 6.48, 34.2], [-5.98, 4.85, 34.05], [-0.98, 8.16, 32.5], [-3.35, 8.36, 31.23], [-2.17, 5.81, 32.11], [-4.54, 5.99, 31.1], [-0.85, 1.77, 42.97], [-3.43, 0.06, 42.97], [-8.48, 3.31, 41.56], [-0.87, 3.31, 40.68], [-9.75, 0.92, 40.66], [-2.14, 0.92, 40.04], [-7.23, 4.11, 38.53], [-9.72, 2.51, 38.53], [-2.14, 0.92, 37.06], [-9.74, 0.92, 36.34], [-0.87, 3.31, 36.3], [-8.48, 3.31, 35.52], [-0.83, 1.75, 34.11], [-3.36, 0.12, 34.18], [-8.56, 3.32, 32.1], [-1.05, 3.32, 32.0], [-9.85, 0.77, 31.76], [-2.17, 1.18, 31.18], [-5.92, 1.77, 42.97], [-8.5, 0.06, 42.97], [-3.41, 3.31, 41.56], [-5.94, 3.31, 40.68], [-4.67, 0.92, 40.66], [-7.21, 0.92, 40.04], [-2.16, 4.11, 38.53], [-4.65, 2.51, 38.53], [-7.21, 0.92, 37.06], [-4.67, 0.92, 36.34], [-5.94, 3.31, 36.3], [-3.41, 3.32, 35.57], [-6.0, 1.73, 34.18], [-8.49, 0.1, 34.08], [-3.49, 3.43, 32.65], [-5.9, 3.18, 31.99], [-4.62, 0.9, 32.17], [-7.13, 0.99, 31.23]], "relaxed_positions_A": [[-5.07, 2.12, 7.96], [-6.76, 1.12, 7.43], [-6.76, 4.78, 9.26], [-5.07, 3.61, 9.27], [-5.07, 2.38, 10.97], [-6.76, 1.19, 10.96], [-6.76, 0.0, 12.65], [-5.07, 3.59, 12.65], [-5.07, 2.39, 14.34], [-6.76, 1.2, 14.34], [-6.76, 0.0, 16.03], [-5.07, 3.59, 16.03], [-5.07, 2.39, 17.72], [-6.76, 1.2, 17.72], [-6.76, 4.78, 19.41], [-5.07, 3.59, 19.41], [-5.07, 2.39, 21.1], [-6.76, 1.2, 21.1], [-6.76, 0.0, 22.79], [-5.07, 3.59, 22.79], [-5.07, 2.39, 24.48], [-6.76, 1.2, 24.48], [-6.76, 9.55, 26.13], [-5.08, 3.58, 26.19], [-5.1, 2.37, 27.89], [-6.76, 1.17, 27.78], [-6.76, 9.48, 29.36], [-5.18, 3.52, 29.63], [-5.07, 6.9, 7.96], [-6.76, 5.9, 7.43], [-6.76, 9.56, 9.26], [-5.07, 8.39, 9.27], [-5.07, 7.16, 10.97], [-6.76, 5.97, 10.96], [-6.76, 4.78, 12.65], [-5.07, 8.37, 12.65], [-5.07, 7.17, 14.34], [-6.76, 5.98, 14.34], [-6.76, 4.78, 16.03], [-5.07, 8.37, 16.03], [-5.07, 7.17, 17.72], [-6.76, 5.98, 17.72], [-6.76, 9.56, 19.41], [-5.07, 8.37, 19.41], [-5.07, 7.17, 21.1], [-6.76, 5.98, 21.1], [-6.76, 4.78, 22.79], [-5.07, 8.37, 22.79], [-5.07, 7.17, 24.48], [-6.76, 5.98, 24.48], [-6.76, 4.79, 26.21], [-5.06, 8.38, 26.15], [-5.05, 7.16, 27.83], [-6.75, 6.0, 27.92], [-6.78, 4.85, 29.7], [-5.01, 8.42, 29.45], [-1.69, 2.12, 7.96], [-3.38, 1.12, 7.43], [-3.38, 4.78, 9.26], [-1.69, 3.61, 9.27], [-1.69, 2.38, 10.97], [-3.38, 1.19, 10.96], [-3.38, 0.0, 12.65], [-1.69, 3.59, 12.65], [-1.69, 2.39, 14.34], [-3.38, 1.2, 14.34], [-3.38, 0.0, 16.03], [-1.69, 3.59, 16.03], [-1.69, 2.39, 17.72], [-3.38, 1.2, 17.72], [-3.38, 4.78, 19.41], [-1.69, 3.59, 19.41], [-1.69, 2.39, 21.1], [-3.38, 1.2, 21.1], [-3.38, 0.0, 22.79], [-1.69, 3.59, 22.79], [-1.69, 2.39, 24.48], [-3.38, 1.2, 24.48], [-3.38, 0.02, 26.18], [-1.68, 3.58, 26.18], [-1.67, 2.44, 27.93], [-3.36, 1.26, 27.88], [-3.28, 9.52, 29.45], [-1.67, 3.71, 29.64], [-1.69, 6.9, 7.96], [-3.38, 5.9, 7.43], [-3.38, 9.56, 9.26], [-1.69, 8.39, 9.27], [-1.69, 7.16, 10.97], [-3.38, 5.97, 10.96], [-3.38, 4.78, 12.65], [-1.69, 8.37, 12.65], [-1.69, 7.17, 14.34], [-3.38, 5.98, 14.34], [-3.38, 4.78, 16.03], [-1.69, 8.37, 16.03], [-1.69, 7.17, 17.72], [-3.38, 5.98, 17.72], [-3.38, 9.56, 19.41], [-1.69, 8.37, 19.41], [-1.69, 7.17, 21.1], [-3.38, 5.98, 21.1], [-3.38, 4.78, 22.79], [-1.69, 8.37, 22.79], [-1.69, 7.17, 24.48], [-3.38, 5.98, 24.48], [-3.38, 4.76, 26.15], [-1.7, 8.38, 26.16], [-1.7, 7.11, 27.8], [-3.39, 5.94, 27.82], [-3.46, 4.72, 29.48], [-1.66, 8.29, 29.48], [-8.45, 2.12, 7.96], [-0.0, 1.12, 7.43], [-0.0, 4.78, 9.26], [-8.45, 3.61, 9.27], [-8.45, 2.38, 10.97], [-10.14, 1.19, 10.96], [0.0, 0.0, 12.65], [-8.45, 3.59, 12.65], [-8.45, 2.39, 14.34], [0.0, 1.2, 14.34], [0.0, 0.0, 16.03], [-8.45, 3.59, 16.03], [-8.45, 2.39, 17.72], [0.0, 1.2, 17.72], [0.0, 4.78, 19.41], [-8.45, 3.59, 19.41], [-8.45, 2.39, 21.1], [0.0, 1.2, 21.1], [0.0, 0.0, 22.79], [-8.45, 3.59, 22.79], [-8.45, 2.39, 24.48], [0.0, 1.2, 24.48], [-0.01, 0.01, 26.21], [-8.45, 3.58, 26.16], [-8.45, 2.35, 27.82], [-0.01, 1.19, 27.96], [-10.11, 0.01, 29.75], [-8.44, 3.64, 29.41], [-8.45, 6.9, 7.96], [-0.0, 5.9, 7.43], [-0.0, 9.56, 9.26], [-8.45, 8.39, 9.27], [-8.45, 7.16, 10.97], [-10.14, 5.97, 10.96], [0.0, 4.78, 12.65], [-8.45, 8.37, 12.65], [-8.45, 7.17, 14.34], [0.0, 5.98, 14.34], [0.0, 4.78, 16.03], [-8.45, 8.37, 16.03], [-8.45, 7.17, 17.72], [0.0, 5.98, 17.72], [0.0, 9.56, 19.41], [-8.45, 8.37, 19.41], [-8.45, 7.17, 21.1], [0.0, 5.98, 21.1], [0.0, 4.78, 22.79], [-8.45, 8.37, 22.79], [-8.45, 7.17, 24.48], [0.0, 5.98, 24.48], [-10.14, 4.76, 26.12], [-8.45, 8.38, 26.18], [-8.45, 7.16, 27.86], [-10.13, 5.99, 27.74], [-10.11, 4.8, 29.32], [-8.46, 8.35, 29.58], [-8.45, 6.55, 43.03], [-0.89, 4.84, 43.04], [-5.94, 8.09, 41.63], [-8.47, 8.08, 40.74], [-7.21, 5.69, 40.73], [-9.75, 5.69, 40.11], [-4.69, 8.89, 38.59], [-7.19, 7.28, 38.59], [-9.74, 5.69, 37.12], [-7.21, 5.69, 36.4], [-8.48, 8.08, 36.37], [-5.94, 8.09, 35.59], [-8.46, 6.51, 34.15], [-0.8, 4.89, 34.16], [-5.92, 8.14, 32.57], [-8.48, 8.06, 31.99], [-6.98, 5.67, 31.7], [-9.7, 5.94, 31.22], [-3.38, 6.55, 43.03], [-5.96, 4.84, 43.04], [-0.87, 8.09, 41.63], [-3.4, 8.08, 40.74], [-2.14, 5.69, 40.73], [-4.68, 5.69, 40.11], [-9.76, 8.89, 38.59], [-2.12, 7.28, 38.59], [-4.67, 5.69, 37.12], [-2.14, 5.69, 36.4], [-3.41, 8.08, 36.37], [-0.88, 8.07, 35.58], [-3.43, 6.47, 34.26], [-6.01, 4.84, 34.09], [-0.98, 8.16, 32.54], [-3.36, 8.38, 31.26], [-2.15, 5.82, 32.15], [-4.49, 5.99, 31.16], [-0.85, 1.77, 43.03], [-3.43, 0.06, 43.04], [-8.48, 3.31, 41.63], [-0.87, 3.3, 40.74], [-9.75, 0.91, 40.73], [-2.14, 0.91, 40.11], [-7.23, 4.1, 38.59], [-9.72, 2.5, 38.59], [-2.14, 0.91, 37.12], [-9.74, 0.91, 36.4], [-0.87, 3.3, 36.37], [-8.48, 3.32, 35.63], [-0.83, 1.77, 34.15], [-3.38, 0.13, 34.25], [-8.57, 3.29, 32.1], [-1.06, 3.33, 32.02], [-9.86, 0.77, 31.76], [-2.19, 1.18, 31.26], [-5.92, 1.77, 43.03], [-8.5, 0.06, 43.04], [-3.41, 3.31, 41.63], [-5.94, 3.3, 40.74], [-4.68, 0.91, 40.73], [-7.21, 0.91, 40.11], [-2.16, 4.1, 38.59], [-4.65, 2.5, 38.59], [-7.21, 0.91, 37.12], [-4.67, 0.91, 36.4], [-5.94, 3.3, 36.37], [-3.41, 3.32, 35.62], [-6.0, 1.74, 34.23], [-8.49, 0.1, 34.12], [-3.5, 3.43, 32.7], [-5.89, 3.23, 31.99], [-4.62, 0.94, 32.25], [-7.07, 1.0, 31.27]], "largest_force_eV_per_A": 0.012}, "notes_on_the_results": {"warnings": ["Alone, the slab of BAs has states deep in its gap, as a face that isn't fully reconstructed does. Its bare levels, the dipole and the work may therefore be far from a real surface's, and so may the line-up where the crystals hardly bond."]}, "run_times": ["structure search with the learned potential PET-MAD and D3 (240 atoms): 724 s on 16 vCPUs (AMD EPYC).", "r²SCAN+rVV10 potentials and edges of a bulk crystal in our DFT code (2 atoms): 4 s on 16 vCPUs (AMD EPYC).", "HSE06 band edges of a bulk crystal in our DFT code (2 atoms): 8 s on 16 vCPUs (Intel Xeon).", "r²SCAN+rVV10 relaxation of a slab in our DFT code, 7 runs (72 to 240 atoms): 89 to 991 s each on 16 vCPUs (AMD EPYC).", "r²SCAN+rVV10 single point of a slab in our DFT code, 3 runs (240 atoms): 417 to 589 s each on 60 vCPUs (AMD EPYC, Intel Xeon).", "r²SCAN+rVV10 single point of a slab in our DFT code, 4 runs (72 to 168 atoms): 107 to 303 s each on 16 vCPUs (AMD EPYC)."]}